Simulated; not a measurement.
{"series": "Pairs of B on a site of Si with a defect on a site of Si in β-Si3N4, at the charge +1", "what_changes": "the partner", "about": "These values are gathered from the members' own records, and the series may have further members that aren't given here. A pair of members is compared in the methods that have both. The methods disagree on it if two put it in opposite orders, each by more than any stated margin, and it's otherwise too close to tell if one is within that margin. Signs are counted likewise. A percentage is null where the mean size is within the margin. Agreement between methods doesn't show that they're right.", "quantities": [{"quantity": "the relaxation volume with the Fermi level tied to the conduction band's edge, in Å³", "methods_and_checks": ["Plane-wave PAW DFT, from supercells' stresses, with each method on its own lattice. Against measurements, and as a share of their mean size, HSE06 missed the volumes of 12 dopants in Si, Ge, GaAs and diamond by 20% on average, the pressure shifts of 16 levels in Si, Ge, GaAs and InP by 19%, and the traceless dipoles of 6 defects in Si and diamond by 26%, with every clear sign right. Most of those levels' shifts are largely the band's own. No other host was checked, and so no oxide or nitride."], "members": [{"member": "C on a site of Si", "HSE06": -8.2, "DD-r²SCAN": -7.9, "r²SCAN": -8.1}, {"member": "P on a site of Si", "HSE06": -7.6, "DD-r²SCAN": -7.1, "r²SCAN": -7.5}], "agreement": {"margin": 0.7, "all methods": {"on_each_member's_sign": {"agree": 2, "disagree": 0}, "on_each_pair's_order": {"agree": 0, "disagree": 0, "too_close_to_tell": 1}}, "DD-r²SCAN against HSE06": {"on_each_member's_sign": {"agree": 2, "disagree": 0}, "on_each_pair's_order": {"agree": 0, "disagree": 0, "too_close_to_tell": 1}, "mean_difference": 0.4, "mean_absolute_difference_as_percent_of_the_mean_size": 5.1, "mean_absolute_difference_in_changes_between_members_as_percent_of_their_mean_size": null}, "r²SCAN against HSE06": {"on_each_member's_sign": {"agree": 2, "disagree": 0}, "on_each_pair's_order": {"agree": 0, "disagree": 0, "too_close_to_tell": 1}, "mean_difference": 0.1, "mean_absolute_difference_as_percent_of_the_mean_size": 1.3, "mean_absolute_difference_in_changes_between_members_as_percent_of_their_mean_size": null}}}]}